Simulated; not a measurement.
{"formula": "K3PtIn3O8", "space_group": "R-3m", "property": "effective masses", "method": {"name": "r²SCAN without spin–orbit coupling or phonons, as the bare bands' conductivity masses, averaged over each edge's carriers at 300 K", "program": "The DFT code and BoltzTraP2 26.3.1", "known_error": "We have no test on the edges of a gap that may lie between d levels, whose masses depend strongly on the functional."}, "notes": ["A carrier's mass is the harmonic mean over directions.", "The distance to the next band is the least at one k-point, among the states within 0.1 eV of the edge.", "Spin–orbit coupling on its heavy atoms can change the masses markedly.", "Spin–orbit coupling splits a degenerate valence top, and can make the holes' density-of-states mass lighter.", "Coordinates of k are in the reciprocal axes of the conventional cell.", "The remaining notes are on the crystal's structure and ground state.", "The gap of an oxide of Zn, Cd, In or tetravalent Sn in r²SCAN is often half the real one.", "With spin–orbit coupling a gap in r²SCAN is usually too narrow, so it needn't be nearer the real one than the gap without."], "caution": "Some of these results are doubtful; see the notes after them.", "values": {"electron_mass_mₑ": 0.91, "electron_masses_by_direction_mₑ": {"in the ab plane": 0.74, "along c": 1.7}, "electron_density_of_states_mass_mₑ": 2.0, "effective_density_of_conduction_states_at_300_K_per_cm3": 6.9e+19, "conduction_bottom_at": "zone-boundary point k = (0, 0.5, 1)", "distance_to_the_next_conduction_band_eV": 0.77, "hole_mass_mₑ": 2.5, "hole_masses_by_direction_mₑ": {"in the ab plane": 1.9, "along c": 9.1}, "hole_density_of_states_mass_mₑ": 4.2, "effective_density_of_valence_states_at_300_K_per_cm3": 2.1e+20, "valence_top_at": "zone-boundary point k = (0, 0, 1.5)", "distance_to_the_next_valence_band_eV": 0.0}, "structure": {"cell": {"a": 6.51, "c": 18.417}, "sites": [["K", "9d", 0.5, 0, 0.5], ["Pt", "3a", 0, 0, 0], ["In", "9e", 0.5, 0, 0], ["O", "6c", 0, 0, 0.2722], ["O", "18h", 0.1561, 0.8439, 0.0575]], "relaxed_in": "r²SCAN", "starting_structure": "a guess, made by putting other elements into another crystal's structure, and relaxing or resizing it with learned potentials"}, "ground_state": {"method": "r²SCAN", "program": "dft", "energy_above_hull_meV_per_atom": 0, "magnetic_order": "none"}, "notes_on_the_results": {"notes": ["Two bands meet at the valence top, to within 5 meV.", "HSE06 puts the conduction bottom at Γ, so the electrons' masses may differ from these."]}, "run_times": {"this_property": ["r²SCAN single point with band energies (15 atoms, 50 k-points, bands at 32 k-points): 12 s on 4 vCPUs (Intel Xeon).", "r²SCAN single point with band energies, 4 runs (15 atoms, 50 k-points): from 11 s (bands at 216 k-points) to 16 s (bands at 255 k-points) on 16 vCPUs (AMD EPYC), summing to 50 s.", "BoltzTraP2, band interpolation and Boltzmann transport (15 atoms, 4 bands, 463 irreducible k-points): 4 s on 4 vCPUs (AMD EPYC).", "Together these used 14 vCPU-minutes."]}}